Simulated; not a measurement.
{"material": "perovskite SrTiO₃ with 7 Zr for Ti in 8 formula units, with its cations in a quasi-random order, stress-free", "wanted": "its energy against competing phases", "series": ["perovskite SrTiO₃ with n times 1 Zr for Ti, with its cations in a quasi-random order, stress-free: the share changes", "perovskite SrTiO₃ with 7 M for Ti in 8 formula units, with its cations in a quasi-random order, stress-free: M changes", "perovskite ATiO₃ with 7 Zr for Ti in 8 formula units, with its cations in a quasi-random order, stress-free: A changes"], "method": "Plane-wave PAW DFT in VASP 6.6.1 (a patched build, r10 and r13), at 0 K and without spin, in a neutral periodic cell, Sr₈TiZr₇O₂₄. It has a cutoff of 600 eV, mostly the GW potentials, a correction for Pulay stress, and 8 k-points, moved a quarter of a step off Γ. Its cations' order is the one in that cell whose pair correlations are nearest to a random alloy's. The learned potential PET-MAD searched for distortions from 34 shaken starts, and PBEsol relaxed its lowest minimum. Each functional relaxed the atoms and the lattice itself, and went on downhill wherever a vibration at Γ was unstable, alone or with a strain, whose stiffness was taken from the learned potential. So only distortions with this cell's period were tried. Each other phase has its own search and relaxations, in a cell and on a k-mesh of its own. HSE06's energies are for the r²SCAN+rVV10 structures, as PBEsol's on a fine k-mesh plus the hybrid's change from it on a coarse one.", "definitions": "A formula unit is that of the undoped host, SrTiO₃, with its share of any added or missing atoms. Energies have no zero-point or thermal part, and no surfaces. A cell's framework is the bonds of the cations on Ti's sites, up to 1.3 times each one's mean length. The cell counts as its phase while it keeps most of the ideal framework's bonds, gains few others, and keeps roughly its shape, so it may be tilted, distorted, or rebuilt around a dopant. Coordinations are Hoppe's effective ones. Other compounds of these elements, which weren't tried, may lie lower.", "known_errors": ["These energies have no check against measurements for such oxides.", "In four cases, finer k-meshes moved these energies by up to 1.5 meV per formula unit (6% of that difference), and HSE06's by up to 4 meV (1% of that one).", "A doped cell is one arrangement, and not an average over them. So the arrangement, and the cell's shape, can decide the sign of a change, and of a trend with the share.", "The learned potential slightly favours polar forms. Of the first 135 cells that were searched again from another seed, two ended lower, by 1 and 4 meV per formula unit. "], "a_formula_unit_could_split_into": {"perovskite SrTiO₃": 0.125, "perovskite SrZrO₃": 0.875}, "its energy over the compounds into which it could split, in meV per formula unit": {"r²SCAN+rVV10": 44.2, "PBEsol": 41.5, "LDA": 44.9, "HSE06": 43.3, "methods_agree_on_the_sign": "yes"}, "each_phase_in_r²SCAN+rVV10": {"perovskite": {"space_group": "P-1", "a_b_c_A": [4.076, 4.079, 4.072], "volume_per_formula_unit_A3": 67.71, "mean_bond_A_and_coordination": {"Sr": [2.685, 8.2], "Zr": [2.091, 6.0], "Ti": [1.992, 6.0]}, "framework's_bonds": {"ideal": 48, "lost": 0, "new": 0}, "largest_shift_from_an_ideal_site_A": 0.5, "HSE06_gap_eV": 4.64}, "perovskite SrTiO₃": {"space_group": "Cc", "a_b_c_A": [3.899, 3.899, 3.894], "volume_per_formula_unit_A3": 59.2, "mean_bond_A_and_coordination": {"Sr": [2.743, 11.7], "Ti": [1.949, 5.9]}, "framework's_bonds": {"ideal": 24, "lost": 0, "new": 0}, "largest_shift_from_an_ideal_site_A": 0.13, "HSE06_gap_eV": 3.49}, "perovskite SrZrO₃": {"space_group": "Pnma", "a_b_c_A": [4.103, 4.103, 4.095], "volume_per_formula_unit_A3": 68.93, "mean_bond_A_and_coordination": {"Sr": [2.671, 7.8], "Zr": [2.097, 6.0]}, "framework's_bonds": {"ideal": 24, "lost": 0, "new": 0}, "largest_shift_from_an_ideal_site_A": 0.45, "HSE06_gap_eV": 5.35}}, "run_times": ["a search with the learned potential PET-MAD, 3 runs (20 to 40 atoms): 70 to 157 s each on 16 vCPUs (AMD EPYC, Intel Xeon).", "PBEsol relaxation in VASP, 2 runs (40 atoms): 272 to 340 s each on 32 vCPUs (AMD EPYC).", "PBEsol forces on displaced atoms in VASP, 16 runs (40 atoms): 1,274 to 4,149 s each on 32 vCPUs (AMD EPYC, Intel Xeon).", "r²SCAN+rVV10 relaxation in VASP (40 atoms): 1,129 s on 32 vCPUs (AMD EPYC).", "PBEsol permittivity and Born charges by perturbation theory in VASP, 2 runs (40 atoms): 1,495 to 2,098 s each on 32 vCPUs (AMD EPYC).", "r²SCAN+rVV10 forces on displaced atoms in VASP, 7 runs (40 atoms): 674 to 1,720 s each on 32 vCPUs (AMD EPYC, Intel Xeon).", "LDA relaxation in VASP (40 atoms): 717 s on 32 vCPUs (Intel Xeon).", "LDA forces on displaced atoms in VASP, 4 runs (40 atoms): 300 to 1,639 s each on 32 vCPUs (AMD EPYC, Intel Xeon).", "r²SCAN+rVV10 relaxation under constant forces in VASP, 2 runs (40 atoms): 697 to 1,816 s each on 32 vCPUs (AMD EPYC).", "r²SCAN+rVV10 levels on a fine mesh in VASP (40 atoms): 694 s on 32 vCPUs (AMD EPYC).", "PBEsol relaxation under constant forces in VASP (40 atoms): 617 s on 32 vCPUs (Intel Xeon).", "PBEsol levels on a fine mesh in VASP, 2 runs (40 atoms): 613 to 819 s each on 32 vCPUs (AMD EPYC).", "LDA permittivity and Born charges by perturbation theory in VASP (40 atoms): 1,515 s on 32 vCPUs (AMD EPYC).", "LDA relaxation under constant forces in VASP (40 atoms): 240 s on 32 vCPUs (Intel Xeon).", "LDA levels on a fine mesh in VASP (40 atoms): 341 s on 32 vCPUs (Intel Xeon).", "HSE06 single point in VASP, 3 runs (20 to 40 atoms): 371 to 1,218 s each on 32 vCPUs (AMD EPYC).", "dielectric-dependent hybrid single point in VASP (40 atoms): 1,032 s on 32 vCPUs (AMD EPYC).", "PBEsol relaxation in VASP, 4 runs (20 atoms): 110 to 316 s each on 16 vCPUs (AMD EPYC).", "PBEsol forces on displaced atoms in VASP, 4 runs (20 atoms): 511 to 1,289 s each on 16 vCPUs (AMD EPYC, Intel Xeon).", "r²SCAN+rVV10 relaxation in VASP, 3 runs (20 atoms): 293 to 1,237 s each on 16 vCPUs (AMD EPYC).", "PBEsol permittivity and Born charges by perturbation theory in VASP, 2 runs (20 atoms): 721 to 1,308 s each on 16 vCPUs (AMD EPYC).", "r²SCAN+rVV10 forces on displaced atoms in VASP, 5 runs (20 atoms): 593 to 840 s each on 16 vCPUs (AMD EPYC, Intel Xeon).", "LDA relaxation in VASP, 2 runs (20 atoms): 265 to 856 s each on 16 vCPUs (AMD EPYC).", "LDA forces on displaced atoms in VASP, 4 runs (20 atoms): 135 to 689 s each on 16 vCPUs (AMD EPYC).", "PBEsol levels on a fine mesh in VASP, 2 runs (20 atoms): 176 to 223 s each on 16 vCPUs (AMD EPYC)."]}